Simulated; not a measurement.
{"series": "Wet etching by HF₂⁻, with 2 further water molecules: Si–NHSiH₃, with NH₂ or OH on the centre", "what_changes": "the number of OH groups on the centre", "about": "These values are gathered from the members' own records, and the series may have further members that aren't given here. A pair of members is compared in the methods that have both. The methods disagree on it if two put it in opposite orders, each by more than any stated margin, and it's otherwise too close to tell if one is within that margin. Signs are counted likewise. A percentage is null where the mean size is within the margin. Agreement between methods doesn't show that they're right.", "quantities": [{"quantity": "the free-energy barrier at 25 °C, in kJ/mol, as the largest rise from the separate reactants, their complex or an intermediate", "methods_and_checks": ["Each cluster is a free molecule, whose name gives the bond that breaks after a dash, or as atoms 1 and 2 of its SMILES, and one step's rate isn't a film's etch rate. The functionals' values are def2-TZVPD single points by PySCF 2.15.1, in SMD water unless another continuum is named, on B3LYP-D4's structures, which a learned potential proposed, and with B3LYP-D4's vibrations. Any CCSD(T) is Psi4 1.11's DLPNO, with MP2's correction to the basis limit and ωB97M-V's solvation. The separate reactants are the cluster alone, and the etchant with its waters, each at 1 mol/L but for water, which is pure. Every method's barrier is along the path whose top is the lowest found by ωB97M-V, though it may start from a minimum beside that path, and every method's highest free energy is on that same path, which needn't be the lowest by the other methods. These calculations missed their check against measurements. ωB97M-V's barriers are 13 kJ/mol (17%) off on average for molecules in water, and order 49 of 53 clearly different pairs rightly, but its differences are about as far off as the measured ones are large. Against films' etch rates it's 27 kJ/mol (30%) off for Si, Ge and their compounds, and 44 (54%) too low for metals' oxides. It orders only 24 of 35 clear pairs of films rightly, and wrongly makes nitride faster than silica in dilute HF, and Ge slower than Si in H₂O₂."]}, {"quantity": "the path's highest free energy above the separate reactants at 25 °C, in kJ/mol", "methods_and_checks": ["Each cluster is a free molecule, whose name gives the bond that breaks after a dash, or as atoms 1 and 2 of its SMILES, and one step's rate isn't a film's etch rate. The functionals' values are def2-TZVPD single points by PySCF 2.15.1, in SMD water unless another continuum is named, on B3LYP-D4's structures, which a learned potential proposed, and with B3LYP-D4's vibrations. Any CCSD(T) is Psi4 1.11's DLPNO, with MP2's correction to the basis limit and ωB97M-V's solvation. The separate reactants are the cluster alone, and the etchant with its waters, each at 1 mol/L but for water, which is pure. Every method's barrier is along the path whose top is the lowest found by ωB97M-V, though it may start from a minimum beside that path, and every method's highest free energy is on that same path, which needn't be the lowest by the other methods. These calculations missed their check against measurements. ωB97M-V's barriers are 13 kJ/mol (17%) off on average for molecules in water, and order 49 of 53 clearly different pairs rightly, but its differences are about as far off as the measured ones are large. Against films' etch rates it's 27 kJ/mol (30%) off for Si, Ge and their compounds, and 44 (54%) too low for metals' oxides. It orders only 24 of 35 clear pairs of films rightly, and wrongly makes nitride faster than silica in dilute HF, and Ge slower than Si in H₂O₂."], "members": [{"member": "Si(NH₂)₂(OH)–NHSiH₃", "ωB97M-V": 52.3, "PBE0-D3(BJ)": 57.2, "r²SCAN-D4": 45.8, "LC-ωPBE-D3(BJ)": 61.6, "CCSD(T)": 61.1, "ωB97M-V in C-PCM": 58.9}, {"member": "Si(OH)₃–NHSiH₃", "ωB97M-V": 63.9, "PBE0-D3(BJ)": 58.6, "r²SCAN-D4": 49.6, "LC-ωPBE-D3(BJ)": 63.3, "CCSD(T)": 72.1, "ωB97M-V in C-PCM": 67.8}], "agreement": {"margin": 4.0, "all methods": {"on_each_member's_sign": {"agree": 2, "disagree": 0}, "on_each_pair's_order": {"agree": 0, "disagree": 0, "too_close_to_tell": 1}}, "PBE0-D3(BJ) against ωB97M-V": {"on_each_member's_sign": {"agree": 2, "disagree": 0}, "on_each_pair's_order": {"agree": 0, "disagree": 0, "too_close_to_tell": 1}, "mean_difference": -0.2, "mean_absolute_difference_as_percent_of_the_mean_size": 8.8, "mean_absolute_difference_in_changes_between_members_as_percent_of_their_mean_size": 87.9}, "r²SCAN-D4 against ωB97M-V": {"on_each_member's_sign": {"agree": 2, "disagree": 0}, "on_each_pair's_order": {"agree": 0, "disagree": 0, "too_close_to_tell": 1}, "mean_difference": -10.4, "mean_absolute_difference_as_percent_of_the_mean_size": 17.9, "mean_absolute_difference_in_changes_between_members_as_percent_of_their_mean_size": 67.2}, "LC-ωPBE-D3(BJ) against ωB97M-V": {"on_each_member's_sign": {"agree": 2, "disagree": 0}, "on_each_pair's_order": {"agree": 0, "disagree": 0, "too_close_to_tell": 1}, "mean_difference": 4.35, "mean_absolute_difference_as_percent_of_the_mean_size": 8.5, "mean_absolute_difference_in_changes_between_members_as_percent_of_their_mean_size": 85.3}, "CCSD(T) against ωB97M-V": {"on_each_member's_sign": {"agree": 2, "disagree": 0}, "on_each_pair's_order": {"agree": 1, "disagree": 0}, "mean_difference": 8.5, "mean_absolute_difference_as_percent_of_the_mean_size": 14.6, "mean_absolute_difference_in_changes_between_members_as_percent_of_their_mean_size": 5.2}, "ωB97M-V in C-PCM against ωB97M-V": {"on_each_member's_sign": {"agree": 2, "disagree": 0}, "on_each_pair's_order": {"agree": 1, "disagree": 0}, "mean_difference": 5.25, "mean_absolute_difference_as_percent_of_the_mean_size": 9.0, "mean_absolute_difference_in_changes_between_members_as_percent_of_their_mean_size": 23.3}}}]}